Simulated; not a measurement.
{"title": "Ordered monolayers of R–NH₂ (R = phenyl) on bare Cu(111)", "method": "Plane-wave PAW DFT in VASP 6.6.1, at 0 K with no vibrations. rev-vdW-DF2 relaxed the structures, and r²SCAN+rVV10, optB88-vdW and BEEF-vdW are single points on those. The three vdW-DFs use VASP's recommended PAW datasets at 500 eV, and r²SCAN+rVV10 harder ones at 600 eV. The single points have real-space projectors, a dipole correction and on a metal a finer mesh of k-points than the relaxations. Smearing is Gaussian, of 0.15 eV on a metal and otherwise 0.03, and energies are extrapolated to none. At each density, rigid molecules with extended chains were packed from random starts, the learned potential PET-MAD-S with D3 relaxed and varied the best of those, and DFT relaxed the lowest few. The free molecule is the lowest of up to four conformers, with its chain extended.", "known_errors": "This kind of calculation missed our marks against measured monolayers, each of which was compared at its measured density, or else at the one with the lowest energy per molecule. For 33 layers the change of work function was off by 0.5 to 0.6 eV (69 to 87%, by the functional), mostly too negative, which is about as poor as guessing one value. Only 8 of those were measured from a clean face, and there rev-vdW-DF2 was off by 0.4 eV (56%). The tilts of 22 were off by 23° (109%), mostly too large. The thicknesses of 13 were off by 18%, and the densities of 18 by 19%, both mostly too small. The energies are unchecked. A second, harder search of 55 random layers found a packing over 0.1 eV lower for 3 of them, by up to 0.3 eV (16%). It moved their changes of work function, which depend strongly on the packing, by about 0.14 eV (12%) on average, and by up to 1.6 eV. Finer k-points moved 16 layers' energies by at most 0.02 eV (0.3% on average). The layer is a perfect crystal with at most three molecules in its cell, on a flat face. So small a cell can space the heads unevenly, which overstates a layer's crowding. A real layer has disordered chains, domains and pinholes, and may rebuild the face, as thiolates do on Cu, Ag and Au by binding adatoms. The search started from the stated form of the head, with acidic protons free to move, so another form may be lower. No barrier to forming the layer, or to its falling apart, was calculated. The energies leave out the entropy that a gas loses on binding, and any solvent, so they don't by themselves say which density forms. ", "face": {"name": "bare Cu(111)", "made": "The slab was cut from the bulk crystal, with 4 atomic layers. The lowest 2 are held at the bulk's places. It keeps the lattice constants of r²SCAN+rVV10, and was relaxed again in each layer's own cell."}, "molecule": {"formula": "C₆H₇N", "smiles": "Nc1ccccc1", "R": "phenyl"}, "equation": "R–NH₂ → RNH₂*", "notation": "* marks what is on the face, and a negative energy is downhill from the clean face and the gas. A tilt is from the face's normal, and the thickness runs from the clean face's highest atom to each molecule's highest, both other than H, and is averaged over the cell's molecules. The change of work function is that of the vacuum level over the face, against that under the slab.", "layers": [{"molecules_per_nm²": 5.21, "area_per_molecule_Å²": 19.2, "molecules_in_the_cell": 2, "k_points": "5×10", "energy_of_the_equation_per_molecule_eV": {"rev-vdW-DF2": -0.67, "r²SCAN+rVV10": -0.78, "optB88-vdW": -0.82, "BEEF-vdW": -0.41}, "energy_per_area_in_rev-vdW-DF2_eV_per_nm²": -3.5, "change_of_work_function_eV": {"rev-vdW-DF2": -1.07, "r²SCAN+rVV10": -1.11, "optB88-vdW": -1.08, "BEEF-vdW": -0.99}, "work_function_of_the_clean_slab_eV": {"rev-vdW-DF2": 5.07, "r²SCAN+rVV10": 4.95, "optB88-vdW": 5.08, "BEEF-vdW": 4.99}, "tilt_of_each_tail_degrees": [45, 16], "thickness_Å": 7.1, "each_molecule's_bonds_to_the_face_Å": ["N–Cu 2.18", "none"], "packings_relaxed_with_the_potential": 80, "DFT's_other_packings_above_it_eV_per_molecule": [0.03, 0.03], "notes_on_the_results": {"doubts": ["Not every molecule has a bond to the face, going by distances."]}}, {"molecules_per_nm²": 4.55, "area_per_molecule_Å²": 22.0, "molecules_in_the_cell": 2, "k_points": "4×9", "energy_of_the_equation_per_molecule_eV": {"rev-vdW-DF2": -0.84, "r²SCAN+rVV10": -0.97, "optB88-vdW": -1.0, "BEEF-vdW": -0.5}, "energy_per_area_in_rev-vdW-DF2_eV_per_nm²": -3.8, "change_of_work_function_eV": {"rev-vdW-DF2": -1.42, "r²SCAN+rVV10": -1.47, "optB88-vdW": -1.4, "BEEF-vdW": -1.33}, "work_function_of_the_clean_slab_eV": {"rev-vdW-DF2": 5.06, "r²SCAN+rVV10": 4.95, "optB88-vdW": 5.07, "BEEF-vdW": 4.98}, "tilt_of_each_tail_degrees": [32, 52], "thickness_Å": 6.1, "each_molecule's_bonds_to_the_face_Å": ["none", "N–Cu 2.18"], "packings_relaxed_with_the_potential": 80, "DFT's_other_packings_above_it_eV_per_molecule": [0.07, 0.19], "notes_on_the_results": {"doubts": ["Not every molecule has a bond to the face, going by distances."]}}, {"molecules_per_nm²": 3.64, "area_per_molecule_Å²": 27.4, "molecules_in_the_cell": 1, "k_points": "7×10", "energy_of_the_equation_per_molecule_eV": {"rev-vdW-DF2": -0.86, "r²SCAN+rVV10": -1.02, "optB88-vdW": -1.01, "BEEF-vdW": -0.5}, "energy_per_area_in_rev-vdW-DF2_eV_per_nm²": -3.1, "change_of_work_function_eV": {"rev-vdW-DF2": -1.77, "r²SCAN+rVV10": -1.83, "optB88-vdW": -1.72, "BEEF-vdW": -1.67}, "work_function_of_the_clean_slab_eV": {"rev-vdW-DF2": 5.07, "r²SCAN+rVV10": 4.95, "optB88-vdW": 5.08, "BEEF-vdW": 4.98}, "tilt_of_each_tail_degrees": [43], "thickness_Å": 5.4, "each_molecule's_bonds_to_the_face_Å": ["N–Cu 2.25"], "packings_relaxed_with_the_potential": 52, "DFT's_other_packings_above_it_eV_per_molecule": [0.06, 0.06]}], "between_the_densities": {"molecules_per_nm²_with_the_lowest_energy_per_molecule": {"rev-vdW-DF2": 3.64, "r²SCAN+rVV10": 3.64, "optB88-vdW": 3.64, "BEEF-vdW": 3.64}, "one_density_is_within_0.05_eV_of_the_lowest_in_every_method": true, "energy_of_each_added_molecule_eV": {"from 3.64 to 4.55 per nm²": {"rev-vdW-DF2": -0.8, "r²SCAN+rVV10": -0.8, "optB88-vdW": -1.0, "BEEF-vdW": -0.5}, "from 4.55 to 5.21 per nm²": {"rev-vdW-DF2": 0.5, "r²SCAN+rVV10": 0.6, "optB88-vdW": 0.4, "BEEF-vdW": 0.2}}, "note": "An added molecule's energy is a small difference between two layers, which magnifies their errors several times."}, "structure_of_one_layer": {"molecules_per_nm²": 3.64, "cell_Å": [[-5.035, 4.36, 0.0], [-3.776, -2.18, 0.0], [0.0, 0.0, 30.0]], "atoms_Å": ["Cu -3.78 -0.73 1.00 held", "Cu -2.52 -1.45 3.06 held", "Cu -6.30 2.16 5.12", "Cu -5.05 1.44 7.18", "Cu -7.55 1.45 1.00 held", "Cu -6.29 0.73 3.06 held", "Cu -5.05 -0.03 5.16", "Cu -3.77 -0.77 7.18", "Cu -1.26 -0.73 1.00 held", "Cu -5.04 2.91 3.06 held", "Cu -3.76 2.15 5.16", "Cu -2.51 1.43 7.37", "Cu -5.04 1.45 1.00 held", "Cu -3.78 0.73 3.06 held", "Cu -2.52 -0.00 5.16", "Cu -1.25 -0.77 7.22", "Cu -2.52 1.45 1.00 held", "Cu -1.26 0.73 3.06 held", "Cu -0.00 -0.03 5.12", "Cu -7.56 1.44 7.22", "N -2.81 1.27 9.59", "C -1.94 1.78 10.59", "C -0.91 0.99 11.10", "C -0.10 1.47 12.13", "C -0.31 2.75 12.65", "C -1.32 3.55 12.11", "C -2.13 3.08 11.08", "H -3.74 1.68 9.64", "H -2.91 0.25 9.66", "H -0.75 -0.02 10.69", "H 0.70 0.84 12.54", "H 0.33 3.13 13.45", "H -1.47 4.56 12.50", "H -2.92 3.70 10.66"]}, "run_times": ["rev-vdW-DF2 relaxation of a molecule in VASP, with the learned potential PET-MAD-S choosing the steps (14 atoms): 173 s on 32 vCPUs (AMD EPYC).", "single points of a molecule in VASP, in rev-vdW-DF2, optB88-vdW, BEEF-vdW (14 atoms): 214 s on 32 vCPUs (AMD EPYC).", "single points of a molecule in VASP, in r²SCAN+rVV10 (14 atoms): 139 s on 32 vCPUs (AMD EPYC).", "search over packings with the learned potential PET-MAD-S and D3, 2 runs (56 to 60 atoms): 230 to 292 s each on 32 vCPUs (AMD EPYC, Intel Xeon).", "rev-vdW-DF2 relaxation in VASP, with the learned potential PET-MAD-S choosing the steps, 6 runs (56 to 60 atoms): 1,104 to 6,702 s each on 32 vCPUs (AMD EPYC).", "rev-vdW-DF2 relaxation in VASP, with the learned potential PET-MAD-S choosing the steps, 11 runs (20 to 34 atoms): 607 to 3,888 s each on 16 vCPUs (AMD EPYC, Intel Xeon).", "single points in VASP, in rev-vdW-DF2, optB88-vdW, BEEF-vdW, 4 runs (56 to 60 atoms): 1,698 to 2,790 s each on 32 vCPUs (AMD EPYC, Intel Xeon).", "single points in VASP, in rev-vdW-DF2, optB88-vdW, BEEF-vdW, 6 runs (20 to 34 atoms): 1,456 to 3,294 s each on 16 vCPUs (AMD EPYC).", "single points in VASP, in r²SCAN+rVV10, 6 runs (20 to 60 atoms): 1,157 to 15,837 s each on 32 vCPUs (AMD EPYC).", "single points in VASP, in rev-vdW-DF2, with spin, 2 runs (56 to 60 atoms): 591 to 703 s each on 32 vCPUs (AMD EPYC).", "search over packings with the learned potential PET-MAD-S and D3 (34 atoms): 165 s on 16 vCPUs (AMD EPYC).", "single points in VASP, in rev-vdW-DF2, with spin (34 atoms): 864 s on 16 vCPUs (AMD EPYC)."]}